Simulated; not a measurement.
{"formula": "Y4Pt3Ag", "space_group": "Pm", "property": "orbital make-up of the electronic states", "method": {"name": "r²SCAN, with Löwdin's projections of the states", "program": "our DFT code", "known_error": "In our tests on 61 crystals, our DFT code and VASP agreed within 0.05 eV on a centre and 1 point on a share nine times in ten, but another choice of orbitals often changes a share by 10 to 60% of itself, and typically moves a centre by 0.1 eV, or by 0.3 for an early metal's d and 0.7 for a metal's p."}, "notes": ["Our DFT code projects the states on free atoms' orbitals, made orthogonal by Löwdin's method, and our own script averages over energy, so counts and shares are approximate.", "A shell's centre is the mean energy of the middle 80% of its filled states, over all its element's atoms, and its marks are the means around their 10% and 90% points. Its count includes its share of the bonds, so a formally empty shell has one too.", "Energies are from the Fermi level, and states are counted down to −12 eV, or −17 for Y 4d. A shell may have gaps between its marks, so its centre is a mean and needn't be a level. Weight in a distant band can pull a mark far out, and the centre too.", "Densities of states are of both spins, and are converged to about 5%, except beside narrow peaks and in dips. Those at the Fermi level are averaged over about 0.1 eV, so beside a steep edge they take in its tail.", "The rest of the states lies in shells that aren't named, such as most elements' outer s, or in no orbital, as between the atoms. Most metals' empty p shells aren't projected on, so their neighbours' counts and shares take in part of that weight.", "The d shell of Y is wide enough to take in part of the neighbours' states, so its weight in the filled states and at the Fermi level can be too high.", "These states are calculated without spin–orbit coupling, which would split Pt 5d."], "values": {"filled_shells": {"Y 4d": {"electrons_per_atom": 2.0, "centre_eV": -2.49, "lower_mark_eV": -5.1, "upper_mark_eV": -0.3}, "Pt 5d": {"electrons_per_atom": 9.0, "centre_eV": -3.41, "lower_mark_eV": -4.6, "upper_mark_eV": -2.4}, "Ag 4d": {"electrons_per_atom": 9.7, "centre_eV": -5.64, "lower_mark_eV": -5.9, "upper_mark_eV": -4.5}}, "states_at_the_fermi_level_per_eV_per_atom": 0.6, "mean_states_per_eV_per_atom_in_ranges_from_the_fermi_level": {"−1.5 to 0 eV": 0.42, "−0.3 to 0 eV": 0.61, "0 to 0.3 eV": 0.58, "0 to 1.5 eV": 0.66}, "shares_at_the_fermi_level_percent": {"Y 4d": 65, "Pt 5d": 7, "Ag 4d": 1, "the rest": 27}, "states_at_the_fermi_level_per_eV_per_atom_of_its_element": {"Y 4d": 0.78, "Pt 5d": 0.12, "Ag 4d": 0.038}}, "structure": {"cell": {"a": 5.581, "b": 4.567, "c": 7.097, "beta": 90.29}, "sites": [["Y", "1a", 0, 0, 0], ["Y", "1a", 0.2267, 0, 0.524], ["Y", "1b", 0.5087, 0.5, 0.1377], ["Y", "1b", 0.7102, 0.5, 0.6482], ["Pt", "1a", 0.5138, 0, 0.8742], ["Pt", "1a", 0.7168, 0, 0.3655], ["Pt", "1b", 0.1992, 0.5, 0.7865], ["Ag", "1b", 0.0118, 0.5, 0.2918]], "relaxed_in": "r²SCAN", "starting_structure": "a guess, made by putting other elements into another crystal's structure, and relaxing or resizing it with learned potentials"}, "ground_state": {"method": "r²SCAN", "program": "our DFT code", "energy_above_hull_meV_per_atom": 0, "magnetic_order": "none"}, "notes_on_the_results": {"notes": ["Within 1.5 eV of the Fermi level the density of states, per eV and atom and averaged over about 0.1 eV, is highest (0.97) at +0.80 eV. It stays above half of that from −0.62 to +1.23 eV. Within 1.5 eV of the Fermi level it is lowest (0.066) at the lower end of that range."]}, "run_times": {"this_property": ["Our DFT code, r²SCAN single point with density of states (8 atoms, 280 k-points, 1,800-point k-mesh for the density of states): 69 s on 16 vCPUs (AMD EPYC)."]}}